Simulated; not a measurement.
{"property": "how strain changes a point defect's energies", "host": "4H-SiC", "formula": "SiC", "defect": "an interstitial N paired with an interstitial N", "symbol": "N_i–N_i", "method": "Plane-wave PAW DFT, in a supercell of 160 sites with one k-point away from Γ, Gaussian smearing of 0.01 eV and no symmetry, at 0 K and without vibrations, dispersion or spin–orbit coupling. Each charge starts from its own lowest site, structure and spin, which a search of many sites, rebonded shapes and random moves had found in r²SCAN and HSE06, without strain and with an older build. HSE06 relaxed the atoms to 0.005 eV/Å without strain, and to 0.01 at each strain of the series. DD-r²SCAN and r²SCAN each moved the atoms again, without strain. Each method has its own lattice and elastic constants, and its cutoff's middle is 510 eV in HSE06, 570 eV in DD-r²SCAN and 570 eV in r²SCAN. DD-r²SCAN is a dielectric-dependent global hybrid on r²SCAN, whose 15.1% of exact exchange is the inverse of r²SCAN's optical permittivity. G₀W₀ gives only the slope of the host's gap, on r²SCAN's orbitals and lattice and among 6×6×2 k-points. Each relaxed cell was searched for lower electronic states. A strained one starts from the unstrained structure and magnetic order, so another form may come lower under strain. Dipoles come from the stress less the perfect supercell's, averaged over the defect's own symmetry. Charged formation energies have Kumagai and Oba's correction, with r²SCAN's static permittivity and its slope in the strain. Their dipoles take the band edge's own slope, in place of the program's estimated offset.", "known_error": "Against measurements, and as a share of their mean size, HSE06 missed the volumes of 12 dopants in Si, Ge, GaAs and diamond by 20% on average, the pressure shifts of 16 levels in Si, Ge, GaAs and InP by 19%, and the traceless dipoles of 6 defects in Si and diamond by 26%, with every clear sign right. Most of those levels' shifts are largely the band's own. No other host was checked, and so no oxide or nitride.", "definitions": "Strain and stress are positive in tension. The conventional cell's a lies along x and its b in the plane of x and y, and tensors are listed as xx, yy, zz, yz, xz and xy. The elastic dipole is minus the formation energy's slope in the strain, with the atoms' chemical potentials fixed. The relaxation volume is that energy's slope in the pressure, where 1 Å³ is 6.24 meV/GPa. It's the crystal's change of volume at a fixed number of sites. An atom's listed neighbours are only its nearest, and may leave out bonds that are over about a tenth longer. A charged defect's values depend on where its electrons go, and have the Fermi level tied to the valence band's top unless they name the conduction band. Where a strain splits either edge, dipoles and slopes take its mean, while the series takes the highest valence state and the lowest conduction one. Under biaxial strain the crystal is a film on the named plane with a free face, and under uniaxial stress a bar along the named direction with free sides, both by linear elasticity. Slopes are for the printed orientation under each equivalent plane or direction. The series takes at each sign the one that lowers the energy most, as if the defect could turn. Each charge is oriented and turned by itself, so the difference of two charges' printed slopes needn't be a level's. The values hold only for the printed form and its copies under the host's symmetry. Any form on an unlike site or along an unlike bond (basal instead of along c, or the reverse) wasn't strained, though it can lie close in energy and have slopes of the other sign.", "notes": ["By the search it can also take the charge +2, at which it wasn't strained.", "At a biaxial strain of +2% in HSE06, the charge 0 may have changed its form, as an atom moved 0.45 Å and its energy is 36 meV lower than the stresses account for."], "host_crystal": {"space_group": "P6_3mc", "a_b_c_Å": {"HSE06": [3.073, 3.073, 10.056], "DD-r²SCAN": [3.069, 3.069, 10.048], "r²SCAN": [3.078, 3.078, 10.077]}, "volume_per_atom_Å3": {"HSE06": 10.28, "DD-r²SCAN": 10.25, "r²SCAN": 10.33}, "bulk_modulus_GPa": {"HSE06": 232, "DD-r²SCAN": 235, "r²SCAN": 227}, "elastic_constants_in_HSE06_GPa": {"C11": 528, "C12": 115, "C13": 57, "C33": 577, "C44": 171, "C66": 207}, "band_gap_eV": {"HSE06": 3.15, "DD-r²SCAN": 3.51, "r²SCAN": 2.61}, "gap_under_pressure_meV_per_GPa": {"HSE06": 2.3, "DD-r²SCAN": 3.0, "r²SCAN": 2.3, "G₀W₀": 4.4}, "dipole_to_add_per_unit_charge_for_the_conduction_band_in_HSE06_eV": [-2.6, -2.6, 6.8, 0.0, 0.0, 0.0]}, "states": [{"charge": 0, "net_spin_μB": 0, "structure_in_HSE06": {"point_group_within_0.1_Å": "1", "in_words": "One N lies between the sites, with 2 C at 1.45 to 1.51 Å and 1 Si at 1.65 Å. One N has 1 C at 1.43 Å and 2 Si at 1.65 to 1.70 Å, and lies 0.81 Å from a site of C, which in the perfect crystal has 4 neighbours at a mean 1.88 Å. One Si has 2 N at 1.65 to 1.70 Å and 2 C at 1.79 to 1.82 Å, and lies 0.60 Å from a site of Si, which in the perfect crystal has 4 neighbours at a mean 1.89 Å. In all, the count of empty sites is 0, and that of guests and atoms off their own sites 4. The host's other largest moves are Si by 0.32 Å and C by 0.32 Å.", "nearest_atoms_Å": ["N 0.36 -1.00 0.20", "C 0.81 0.03 -0.67", "Si -1.03 -0.10 0.61", "N -0.14 1.07 -0.14", "C -0.71 2.33 -0.57", "Si 0.65 -2.62 0.39", "C -0.95 0.26 2.36", "C -2.48 -0.65 -0.34"]}, "Bader_charges_and_volumes_in_HSE06": "N -1.56 e and 9.8 Å³; N -2.01 e and 11.2 Å³; Si +3.04 e and 3.5 Å³; the perfect host's C -2.86 e and 16.3 Å³; the perfect host's Si +2.86 e and 4.3 Å³", "elastic_dipole_eV": {"HSE06": [21.2, 33.9, 24.5, -15.3, -5.1, 14.3], "DD-r²SCAN": [21.5, 34.7, 24.9, -15.9, -5.3, 14.6], "r²SCAN": [21.2, 34.1, 24.5, -15.5, -5.3, 14.3]}, "relaxation_volume_Å3": {"HSE06": 18.3, "DD-r²SCAN": 18.4, "r²SCAN": 18.8}, "slopes_of_the_formation_energy": {"meV_per_%_of_biaxial_strain": {"(0 0 1)": {"HSE06": -502, "DD-r²SCAN": -516, "r²SCAN": -510}}, "meV_per_%_of_strain_under_uniaxial_stress": {"[1 0 0]": {"HSE06": -122, "DD-r²SCAN": -127, "r²SCAN": -126}, "[1 1 0]": {"HSE06": -387, "DD-r²SCAN": -397, "r²SCAN": -392}, "[0 1 0]": {"HSE06": -87, "DD-r²SCAN": -94, "r²SCAN": -94}}}}, {"charge": -2, "net_spin_μB": 0, "structure_in_HSE06": {"point_group_within_0.1_Å": "m", "in_words": "One N lies between the sites, with 1 C at 1.43 Å and 3 Si at 1.81 to 1.85 Å. One N has 1 C at 1.43 Å and 2 Si at 1.67 to 1.74 Å, and lies 0.70 Å from a site of C, which in the perfect crystal has 4 neighbours at a mean 1.88 Å. One C has 2 N at 1.43 Å and 2 Si at 1.82 Å, and lies 0.77 Å from a site of C, which in the perfect crystal has 4 neighbours at a mean 1.88 Å.", "nearest_atoms_Å": ["N -0.02 -1.14 0.07", "N 0.01 0.95 -0.64", "C 0.01 0.19 0.57", "Si 0.00 -2.51 1.03", "Si 0.00 -0.59 -1.59", "Si -1.65 0.54 1.23", "Si 1.67 0.55 1.23", "Si -1.39 1.94 -1.33", "Si 1.41 1.95 -1.32"]}, "Bader_charges_and_volumes_in_HSE06": "N -1.96 e and 9.0 Å³; N -1.97 e and 11.7 Å³; C -0.70 e and 8.8 Å³", "elastic_dipole_eV": {"HSE06": [16.5, 28.9, 36.9, 12.5, 0.0, 0.0], "DD-r²SCAN": [17.1, 29.9, 37.6, 13.0, 0.0, 0.0], "r²SCAN": [16.3, 29.3, 36.9, 12.7, 0.0, 0.0]}, "relaxation_volume_Å3": {"HSE06": 18.9, "DD-r²SCAN": 19.3, "r²SCAN": 19.4}, "relaxation_volume_with_the_Fermi_level_at_the_conduction_band_Å3": {"HSE06": 18.2, "DD-r²SCAN": 18.3, "r²SCAN": 18.7}, "slopes_of_the_formation_energy": {"meV_per_%_of_biaxial_strain": {"(0 0 1)": {"HSE06": -380, "DD-r²SCAN": -401, "r²SCAN": -391}}, "meV_per_%_of_strain_under_uniaxial_stress": {"[1 0 0]": {"HSE06": -76, "DD-r²SCAN": -83, "r²SCAN": -78}, "[1 1 0], [0 1 0]": {"HSE06": -188, "DD-r²SCAN": -199, "r²SCAN": -195}}}}], "levels": [{"transition": "(0/-2)", "above_the_valence_band_eV": {"HSE06": 2.77, "DD-r²SCAN": 2.87, "r²SCAN": 2.29}, "growth_of_its_distance_from_the_valence_band_meV_per_GPa": {"HSE06": 2, "DD-r²SCAN": 3, "r²SCAN": 2}, "growth_of_its_distance_from_the_conduction_band_meV_per_GPa": {"HSE06": 0, "DD-r²SCAN": 0, "r²SCAN": 0}}], "agreement_of_the_methods": "Each of the defect's volumes and slopes has 3 methods. Of the 10 that aren't close to zero, they agree on every sign, and their range is a median 3% of the largest size. They agree on the order of the charges' volumes.", "series_in_HSE06": {"hydrostatic_pressure": {"volume_change_%": [-1.5, 0.0, 1.5], "pressure_GPa": [3.6, 0.0, -3.38], "band_gap_eV": [3.153, 3.146, 3.138], "charge_0": {"change_in_formation_energy_meV": [403, 0, -392], "mean_distance_from_N_to_its_2_nearest_C_Å": [1.475, 1.478, 1.48], "mean_distance_from_N_to_its_1_nearest_C_Å": [1.423, 1.426, 1.429]}, "charge_-2": {"change_in_formation_energy_meV": [419, 0, -408], "mean_distance_from_N_to_its_1_nearest_C_Å": [1.425, 1.429, 1.433]}, "(0/-2)_above_the_valence_band_eV": [2.776, 2.768, 2.76]}, "biaxial_strain_on_(0 0 1)": {"strain_%": [-2.0, -1.0, 0.0, 1.0, 2.0], "stress_GPa": [-13.7, -6.58, 0.0, 6.06, 11.62], "volume_change_per_unit_strain": 1.8, "band_gap_eV": [2.986, 3.073, 3.146, 3.145, 3.042], "rise_of_the_valence_top_beyond_its_mean_slope_meV": [13, 3, 0, 64, 161], "charge_0": {"change_in_formation_energy_meV": [1000, 502, 0, -501, -1034], "mean_distance_from_N_to_its_2_nearest_C_Å": [1.471, 1.475, 1.478, 1.478, 1.489], "mean_distance_from_N_to_its_1_nearest_C_Å": [1.422, 1.423, 1.426, 1.429, 1.433]}, "charge_-2": {"change_in_formation_energy_meV": [739, 376, 0, -508, -1081], "mean_distance_from_N_to_its_1_nearest_C_Å": [1.417, 1.423, 1.429, 1.435, 1.441]}, "(0/-2)_above_the_valence_band_eV": [2.637, 2.706, 2.768, 2.765, 2.745]}, "uniaxial_stress_along_[1 0 0]_unless_another_is_named": {"strain_%": [-1.0, 0.0, 1.0], "stress_GPa": [-5.12, 0.0, 4.87], "volume_change_per_unit_strain": 0.71, "band_gap_eV": [3.04, 3.146, 3.069], "rise_of_the_valence_top_beyond_its_mean_slope_meV": [55, 0, 50], "charge_0": {"direction": ["[0 1 0]", null, "[1 1 0]"], "change_in_formation_energy_meV": [89, 0, -391], "mean_distance_from_N_to_its_2_nearest_C_Å": [1.474, 1.478, 1.473], "mean_distance_from_N_to_its_1_nearest_C_Å": [1.423, 1.426, 1.428]}, "charge_-2": {"direction": ["[1 0 0]", null, "[1 1 0]"], "change_in_formation_energy_meV": [-36, 0, -286], "mean_distance_from_N_to_its_1_nearest_C_Å": [1.427, 1.429, 1.431]}, "(0/-2)_above_the_valence_band_eV": [2.705, 2.768, 2.821]}}, "run_times": ["HSE06 relaxation and search for lower states of the perfect supercell, in the DFT code (160 atoms): 21 s on one H100.", "HSE06 relaxation and search for lower states, in the DFT code, 3 runs (162 atoms): 23 to 24 s each on one H100.", "HSE06 relaxations and searches for lower states under strain of the perfect supercell, in the DFT code, 5 runs (160 atoms): 33 to 60 s each on one H200.", "HSE06 relaxations and searches for lower states under strain, in the DFT code, 2 runs (162 atoms): 141 s each on one H100.", "DD-r²SCAN relaxation and search for lower states of the perfect supercell, in the DFT code (160 atoms): 26 s on one H100.", "DD-r²SCAN relaxation and search for lower states, in the DFT code, 2 runs (162 atoms): 29 to 59 s each on one H100.", "r²SCAN relaxation and search for lower states of the perfect supercell, in the DFT code (160 atoms): 89 s on 8 vCPUs (AMD EPYC).", "r²SCAN relaxation and search for lower states, in the DFT code, 2 runs (162 atoms): 97 to 140 s each on 8 vCPUs (AMD EPYC 9755)."]}